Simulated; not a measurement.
{"formula": "La4Pd2Sn5", "space_group": "C2/m", "property": "plasma frequency and Fermi velocity", "method": {"name": "r²SCAN", "program": "The DFT code and BoltzTraP2 26.3.1", "known_error": "In our tests on 28 metals, its plasma frequencies missed the measured ones by 13% in the median and were mostly too high, most of all in the magnets Fe and FeSn, at 1.7 and 2.6 times the measured."}, "notes": ["BoltzTraP2 interpolated the bands from 205 irreducible k-points. The sums over the Fermi surface are at 300 K, without spin–orbit coupling. The plasma frequency is Drude's, unscreened. All electrons are taken to have one mean free path λ, which isn't calculated. Correlations that make electrons heavier are left out."], "values": {"plasma_frequency_eV": 2.78, "rms_fermi_velocity_1e5_m_per_s": 4.05, "resistivity_times_mean_free_path_1e-16_ohm_m2": 27.5, "lowest_plasma_frequency_eV": 1.72, "highest_plasma_frequency_eV": 3.54, "resistivity_times_mean_free_path_along_best_axis_1e-16_ohm_m2": 17.1, "resistivity_times_mean_free_path_along_worst_axis_1e-16_ohm_m2": 65.9}, "structure": {"cell": {"a": 14.734, "b": 4.703, "c": 11.284, "beta": 129.23}, "sites": [["La", "4i", 0.0647, 0, 0.7249], ["La", "4i", 0.3317, 0, 0.7147], ["Pd", "4i", 0.2333, 0, 0.1392], ["Sn", "2a", 0, 0, 0], ["Sn", "4i", 0.3566, 0, 0.0273], ["Sn", "4i", 0.3785, 0, 0.452]], "relaxed_in": "r²SCAN", "starting_structure": "a guess, made by putting other elements into another crystal's structure, and relaxing or resizing it with learned potentials"}, "ground_state": {"method": "r²SCAN", "program": "dft", "energy_above_hull_meV_per_atom": 0, "magnetic_order": "none"}, "notes_on_the_results": {"notes": ["The plasma frequency is 3.54 eV at 7° from a, 2.76 along b and 1.72 at 7° from the normal to the ab plane, with a root mean square of 2.78. On their own k-mesh, these sums have 0.50 states per eV and atom at the Fermi level.", "The resistivity times λ is 17.1 × 10⁻¹⁶ Ω m² at 7° from a, 28.3 along b and 65.9 at 7° from the normal to the ab plane, with a harmonic mean of 27.5."]}, "run_times": {"this_property": ["r²SCAN single point with band energies, 3 runs (11 atoms, 180 k-points): from 19 s (bands at 86 k-points) to 49 s (bands at 320 k-points) on 16 vCPUs (AMD EPYC), summing to 94 s.", "BoltzTraP2, band interpolation and Boltzmann transport, 2 runs (11 atoms): 2 s (6 bands, 86 irreducible k-points) and 2 s (7 bands, 205 irreducible k-points) on 4 vCPUs (Intel Xeon).", "Together these used 25 vCPU-minutes."]}}